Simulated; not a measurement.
{"solid": "Nb6C5", "about": "A crystal that was tested as a rival to conductors in their atomic layer deposition. It may be unstable, or no solid at these temperatures. It was relaxed from a database's structure, with no shaking. No other forms were searched, so this needn't be the lowest or the usual one.", "method": "Plane-wave PAW DFT, with no Hubbard U or spin–orbit coupling. rev-vdW-DF2 made the structures, and the other functionals are single points on those. Each energy had a search for lower electronic states, and is extrapolated to no smearing. optB88-vdW is close kin to rev-vdW-DF2, so their agreement shows little, and RPBE has no dispersion, which leaves layered and molecular crystals strained or unbound. Every functional's thermal terms come from rev-vdW-DF2's harmonic phonons (by phonopy), at a fixed volume, with no electronic, magnetic or configurational entropy. Melting, sublimation and other changes of phase are ignored.", "lab_check": "This sort of solid hasn't been checked against measurements here.", "formation_in_eV_an_atom": {"from": "solid Nb and graphite", "static_energy": {"rev-vdW-DF2": -0.675, "r²SCAN+rVV10": -0.721, "optB88-vdW": -0.656, "RPBE": -0.605}, "agreement_on_that": "The methods agree on the sign, and range over 0.12 eV an atom, or 17% of their mean.", "enthalpy_at_298_K": {"rev-vdW-DF2": -0.699, "r²SCAN+rVV10": -0.745, "optB88-vdW": -0.68, "RPBE": -0.629}, "free_energy_at_200_°C": {"rev-vdW-DF2": -0.674, "r²SCAN+rVV10": -0.721, "optB88-vdW": -0.655, "RPBE": -0.605}, "free_energy_at_300_°C": {"rev-vdW-DF2": -0.67, "r²SCAN+rVV10": -0.717, "optB88-vdW": -0.651, "RPBE": -0.601}, "free_energy_at_400_°C": {"rev-vdW-DF2": -0.666, "r²SCAN+rVV10": -0.713, "optB88-vdW": -0.647, "RPBE": -0.597}}, "in_rev-vdW-DF2": {"space_group": "C2/m (12)", "volume_in_Å³_an_atom": 12.15, "shortest_distances_in_Å": {"C–C": 3.121, "C–Nb": 2.119, "Nb–Nb": 3.072}, "structure": {"cell": {"a_Å": 5.472, "b_Å": 5.472, "c_Å": 5.47, "alpha": 99.701, "beta": 99.701, "gamma": 119.904}, "fractional_positions": "Nb 0.2633 0.2633 0.7368; Nb 0.7367 0.7367 0.2632; Nb 0.5657 0.9171 0.7466; Nb 0.0829 0.4343 0.2534; Nb 0.4343 0.0829 0.2534; Nb 0.9171 0.5657 0.7466; C 0.5000 0.5000 0.5000; C 0.6647 0.3353 0.0000; C 0.3353 0.6647 0.0000; C 0.8331 0.1669 0.5000; C 0.1669 0.8331 0.5000"}, "phonons": {"atoms_in_the_supercell": 44, "highest_in_cm⁻¹_with_no_LO–TO_splitting": 691, "zero_point_energy_in_eV_an_atom": 0.072, "entropy_at_298_K_in_J/K_a_mole_of_formula_units": 191.2}}, "run_times": ["rev-vdW-DF2 relaxation of a crystal (11 atoms): 15 s on 16 vCPUs (AMD EPYC).", "rev-vdW-DF2 single point, with a search for lower electronic states (11 atoms): 41 s on 16 vCPUs (AMD EPYC).", "r²SCAN+rVV10 single point, with a search for lower electronic states (11 atoms): 41 s on 16 vCPUs (AMD EPYC).", "optB88-vdW single point, with a search for lower electronic states (11 atoms): 38 s on 16 vCPUs (AMD EPYC).", "RPBE single point, with a search for lower electronic states (11 atoms): 26 s on 16 vCPUs (AMD EPYC).", "rev-vdW-DF2 forces for phonopy's finite displacements, in the DFT code (44 atoms): 138 s on 16 vCPUs (AMD EPYC)."]}